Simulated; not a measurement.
{"formula": "Sr5Si2P6", "space_group": "Pbam", "property": "band gap", "method": {"name": "HSE06, without phonons or spin–orbit coupling, but for the values that name the coupling", "program": "dft"}, "notes": ["HSE06's band edges were sought on its k-mesh, at points where the ground state's bands lie at or near their edges, and where its own levels pointed to a narrower gap. So a place that symmetry doesn't fix is usually taken from those bands, and is only rough.", "Coordinates of k are in the reciprocal axes of the conventional cell."], "structure": {"cell": {"a": 11.959, "b": 13.621, "c": 3.942}, "sites": [["Sr", "2a", 0, 0, 0], ["Sr", "4g", 0.1192, 0.2356, 0], ["Sr", "4g", 0.123, 0.5721, 0], ["Si", "4h", 0.2227, 0.9022, 0.5], ["P", "4g", 0.1471, 0.8199, 0], ["P", "4h", 0.09, 0.3957, 0.5], ["P", "4h", 0.1779, 0.0648, 0.5]], "relaxed_in": "r²SCAN+rVV10", "starting_structure": "a guess, made by putting other elements into another crystal's structure, and relaxing or resizing it with learned potentials"}, "values": {"band_gap_eV": 0.86, "gap_type": "indirect", "valence_top_at": "near k = (0.33, 0.33, 0)", "conduction_bottom_at": "Γ", "least_direct_gap_eV": 0.91, "least_direct_gap_at": "Γ", "band_gap_with_spin_orbit_eV": 0.85}, "ground_state": {"method": "r²SCAN+rVV10", "program": "dft", "energy_above_hull_meV_per_atom": 58, "band_gap_eV": 0.48, "magnetic_order": "none"}, "notes_on_the_results": {"notes": ["At their nearest, the two edges' k-points lie 0.23 Å⁻¹ apart.", "The gap with spin–orbit coupling is HSE06's, less the 0.01 eV that the coupling takes from the gap in r²SCAN on this structure."], "on_the_method": {"known_error": "In our tests on 27 semiconductors to which it gave under 1 eV, HSE06 missed the measured gap by 0.2 eV on average."}}, "run_times": {"this_property": ["HSE06 single point with band energies (26 atoms, 24 k-points, bands at 5 k-points): 35 s on 32 vCPUs (AMD EPYC).", "r²SCAN single point (26 atoms, 20 k-points): 18 s on 4 vCPUs (AMD EPYC).", "r²SCAN single point (26 atoms, 56 k-points): 12 s on 16 vCPUs (AMD EPYC).", "r²SCAN single point with band energies, 3 runs (26 atoms, 40 k-points): from 7 s (bands at 7 k-points) to 27 s (bands at 74 k-points) on 16 vCPUs (AMD EPYC), summing to 46 s.", "r²SCAN+SOC single point with band energies (26 atoms, 24 k-points, with a search for the band edges over many further k-points): 43 s on 16 vCPUs (AMD EPYC).", "Together these used 47 vCPU-minutes.", "Of these, the runs added for a study of the band edges with spin–orbit coupling (methods run: r²SCAN, r²SCAN+SOC) used 28 vCPU-minutes.", "A calculation may also rest on runs that weren't added for it."]}}